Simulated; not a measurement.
{"material": "I4₁md NbP(001) on R3m InSe(0001)", "family": "metals on semiconductors and insulators", "design": {"substrate": "InSe R3m", "film": "NbP", "fit": 1}, "method": "One abrupt interface between two stoichiometric slabs in vacuum, at 0 K, with the film strained to the substrate. The bulk runs that line the slabs up are on that build too, but HSE06's edges are from an earlier one, and keep the places that they have there against the middle of r²SCAN+rVV10's gap. Indices are on the axes of each space group's standard setting. Each crystal was relaxed beforehand in r²SCAN+rVV10 in VASP. The learned potential PET-MAD ranked its faces and endings, and with D3 chose the arrangement, and but for magnetic metals and some other magnets set the film's thinning and inner displacements and each slab's far face, which DFT holds as they are. On earlier builds of our DFT code (PAW, 480 eV, dipole correction), r²SCAN+rVV10 first relaxed up to 6 Å on each side of the interface, and the same atoms of each slab alone, for up to three pairs of endings. The reported pair is the one that then had the highest work of separation less the cost of its two cuts, which is the potential's. The (001) of NbP is cut with its metal outermost. Wherever its bare slab's outer plane isn't yet wholly of P, the method starts that slab again with its outer bilayer slid and turned over, so that each Nb lies over an atom of P in the next bilayer, and each P over one of Nb. The film is then joined to the substrate again. PET-MAD, with D3, tries 48 placings of the two relaxed slabs as rigid bodies, and r²SCAN+rVV10 relaxes the best. That cell ends within 0.05 J/m² of the first, so the first is reported. In the reported joined cell, NbP's outer plane is still wholly of Nb. The other bare slab is the search's own, and may not be its lowest. Band edges are those of the unstrained bulk crystals in HSE06, plus any spin–orbit shift, lined up by the atoms' potentials in each slab's middle, and followed to the interface along any field there. The spin–orbit shifts of InSe are from r²SCAN in VASP.", "check_against_measurements": {"summary": "The barriers were compared with published measurements on 249 pairs, whatever face was measured and with a pair's two barriers related by its measured gap, and were 0.45 eV off for electrons and 0.53 for holes (root mean square), with the largest misses on wide gaps. Their differences between two substrates under one metal beat predicting none, though for electrons only narrowly without the gaps of over 5 eV, but those between two metals on one substrate didn't: they were 0.44 eV off against 0.38, though 70% of those measured at 0.2 eV or more had the right sign. The works were compared with those of 62 pairs, mostly from liquid drops on ceramics or glass and then raised by 28% (the median by which the solid metals' calculated surface energies exceed their liquids' measured surface tensions), and were 0.76 J/m² too high on average, most of all on nitrides, SiC and diamond, and their differences were worse than predicting none (1.04 against 0.54 J/m²). The dipole is unchecked. Where two metals' barriers were calculated to differ by 0.65 eV or more, the measured difference was typically a third of that, so a ranking of metals is the calculation's, and may not hold in real contacts. The 25 electron barriers that were calculated at 0.6 eV or less, with 1.5 eV or more for holes, were 0.5 eV too low on average. About a fifth of the library was added after this comparison: most of its magnets, ordered alloys and semimetals, every crystal of over 24 atoms, and those with Pr, Nd or a noble gas. Eleven electron barriers with those metals, seven of them Cr's, were then 0.77 eV off, or 0.43 without Cr on BN, which was 2.2 eV too low. Three more were stopped unfinished.", "properties": {"electron barrier": {"bar": "missed, with an error in a change of substrate of 0.63 eV, against a bar of 0.40 and 1.31 for predicting no change", "least_change_taken_as_resolved": "0.65 eV"}, "hole barrier": {"bar": "missed, with an error in a change of substrate of 0.80 eV, against a bar of 0.40 and 1.71 for predicting no change", "least_change_taken_as_resolved": "0.8 eV"}}, "failed": {"a barrier's change between two metals on one substrate": "an error of 0.44 eV, against a bar of 0.40 and 0.38 for predicting no change", "work of separation": "an error in a change of 1.04 J/m², against a bar of 0.45 and 0.54 for predicting no change"}}, "known_limit": "Against measurements of liquid metals on crystals with a gap, this method's works of separation did worse than predicting no change. They are those of ideal, clean faces, and can be many times the measured ones, above all on diamond, SiC and nitrides. Our DFT code often warns that a k-mesh, which is shifted off Γ, lacks the crystal's symmetry. For 107 bulk crystals with that warning, the HSE06 gaps were within 0.1 eV of VASP's. Its effect on the slabs is untested.", "warnings": ["Nothing tests how far the two crystals would react in time, or whether this interface could be grown. Other faces, endings or oxygen contents can give very different values."], "caution": "Some of these results are doubtful; see the notes after them.", "substrate": {"formula": "InSe", "space_group": "R3m", "lattice_lengths_A": [4.022, 4.022, 25.297], "face": "(0001)", "cells_in_the_ending": 1, "outer_planes_before_relaxing": "Se, In at 1.3 Å", "on_the_relaxed_bare_face": "each element's outermost atom lies at a depth of 0.0 Å for Se and 1.3 Å for In", "hse06_gap_eV": 1.12, "r2scan_rvv10_gap_without_spin_orbit_coupling_eV": 0.81, "spin_orbit_coupling_included": true, "bare_ionisation_energy_eV": 5.67, "bare_electron_affinity_eV": 4.55}, "film": {"formula": "NbP", "space_group": "I4_1md", "lattice_lengths_A": [3.334, 3.334, 11.399], "face": "(001)", "cells_in_the_ending": 1, "outer_planes_before_relaxing": "Nb, P at 0.9 Å, Nb at 2.8 Å", "on_the_relaxed_bare_face": "each element's outermost atom lies at a depth of 0.0 Å for P and 0.8 Å for Nb", "note": "The lattice lengths are the unstrained crystal's, and the bare levels the strained film's.", "bare_work_function_eV": 4.62}, "fit": "6 cells of NbP(001) on 5 of InSe(0001), with [100] along [10-10], in 70.0 Å² and 120 atoms; the film is strained by +4.5% and +0.5% in the plane and −2.1% along its normal", "values": {"electron_barrier_eV": null, "hole_barrier_eV": null, "work_of_separation_J_per_m2": 0.34, "shortest_distance_across_A": null, "interface_dipole_eV": null}, "standard_errors": {}, "definitions": {"electron_barrier_eV": "The substrate's conduction edge less the Fermi level.", "hole_barrier_eV": "The Fermi level less the substrate's valence edge.", "work_of_separation_J_per_m2": "The energy to part the interface into two relaxed slabs, with the film still strained.", "shortest_distance_across_A": "The shortest distance between an atom of the substrate and one of the film.", "interface_dipole_eV": "How far joining raises the film's levels against the substrate's, from where a common vacuum level puts them."}, "search": ["the learned potential PET-MAD, with D3's dispersion, relaxed 32 placings, and has a work of separation of 1.59 J/m² for this one, against its own bare slabs", "InSe ends, before relaxing and in one cell of its face, in Se, In at 1.3 Å", "NbP ends, before relaxing and in one cell of its face, in Nb, P at 0.9 Å, Nb at 2.8 Å"], "other_endings": [], "bonding": null, "structure": {"cell_A": [[0.0, 6.966, 0.0], [-10.055, -3.483, 0.0], [0.0, 0.0, 50.4]], "symbols": "Se In In Se Se In In Se Se In In Se Se In In Se Se In In Se Se In In Se Se In In Se Se In In Se Se In In Se Se In In Se Se In In Se Se In In Se Se In In Se Se In In Se Se In In Se P Nb P Nb P Nb P Nb P Nb P Nb P Nb P Nb P Nb P Nb P Nb P Nb P Nb P Nb P Nb P Nb P Nb P Nb P Nb P Nb P Nb P Nb P Nb P Nb P Nb P Nb P Nb P Nb P Nb P Nb", "substrate_atoms": 60, "positions_from_the_learned_potential_A": [[-6.03, 3.49, 6.88], [-8.04, 2.33, 8.15], [-8.04, 2.32, 10.95], [-4.02, 0.0, 12.22], [-8.04, 2.32, 15.32], [-6.03, 1.16, 16.59], [-6.03, 1.16, 19.38], [-8.04, 2.32, 20.65], [-6.03, 1.16, 23.76], [-8.05, 0.0, 25.02], [-9.89, 3.41, 27.81], [-5.89, 1.16, 29.16], [-2.01, 3.49, 6.88], [-4.02, 2.33, 8.15], [-4.02, 2.32, 10.95], [-0.0, 0.0, 12.22], [-4.02, 2.32, 15.32], [-2.01, 1.16, 16.59], [-2.01, 1.16, 19.38], [-4.02, 2.32, 20.65], [-2.01, 1.16, 23.76], [-4.03, -0.01, 25.0], [-5.8, 3.51, 27.86], [-1.89, 1.11, 29.09], [-4.02, 0.01, 6.88], [-6.03, -1.15, 8.15], [-6.03, -1.16, 10.95], [-2.01, 3.48, 12.22], [-6.03, -1.16, 15.32], [-4.02, 4.64, 16.59], [-4.02, 4.64, 19.38], [-6.03, -1.16, 20.65], [-4.02, 4.64, 23.76], [-6.04, 3.48, 25.02], [-8.02, 0.03, 27.87], [-3.81, 4.69, 29.39], [-8.04, 0.01, 6.88], [-10.05, -1.15, 8.15], [-0.0, 2.32, 10.95], [-6.03, 3.48, 12.22], [-0.0, 2.32, 15.32], [-8.04, -2.32, 16.59], [-8.04, -2.32, 19.38], [0.0, 2.32, 20.65], [-8.04, -2.32, 23.76], [-0.0, 6.96, 25.01], [-1.89, 3.45, 27.84], [-7.93, -2.33, 29.17], [-10.05, -3.48, 6.88], [-2.01, 5.81, 8.15], [-2.01, 5.81, 10.95], [-8.04, 0.0, 12.22], [-2.01, 5.81, 15.32], [-10.06, 1.16, 16.59], [0.0, 4.64, 19.38], [-2.01, 5.81, 20.65], [-0.0, 4.64, 23.76], [-2.02, 3.5, 25.0], [-3.92, -0.08, 27.81], [-10.03, 1.21, 29.38], [-3.57, 2.93, 43.52], [-5.24, 4.67, 42.69], [-1.89, 2.93, 40.77], [-3.57, 4.68, 39.85], [-1.89, 1.2, 37.96], [-3.57, 2.94, 37.06], [-3.58, 1.2, 35.19], [-5.25, 2.95, 34.28], [-3.56, 2.96, 32.37], [-5.24, 4.69, 31.68], [-3.57, -0.55, 43.52], [-5.24, 1.19, 42.69], [-1.89, -0.55, 40.77], [-3.57, 1.19, 39.85], [-1.89, 4.68, 37.96], [-3.57, -0.54, 37.06], [-3.58, 4.68, 35.2], [-5.25, -0.55, 34.28], [-3.56, -0.55, 32.38], [-5.24, 1.2, 31.71], [-6.92, 2.93, 43.52], [-8.59, -2.29, 42.69], [-5.24, 2.93, 40.77], [-6.92, -2.29, 39.85], [-5.24, 1.2, 37.96], [-6.92, 2.94, 37.06], [-6.92, 1.2, 35.19], [-8.6, 2.94, 34.28], [-6.93, 2.94, 32.36], [-8.61, -2.28, 31.71], [-6.92, -0.55, 43.52], [-8.59, 1.19, 42.69], [-5.24, -0.55, 40.77], [-6.92, 1.19, 39.85], [-5.24, 4.68, 37.96], [-6.92, -0.54, 37.06], [-6.93, -2.29, 35.19], [-8.61, -0.54, 34.28], [-6.93, -0.54, 32.36], [-8.61, 1.2, 31.68], [-0.21, 6.41, 43.52], [-1.89, 1.19, 42.69], [-8.59, 2.93, 40.77], [-0.22, 1.19, 39.85], [-8.6, 1.2, 37.96], [-0.22, 6.42, 37.06], [-0.22, 4.68, 35.2], [-1.9, -0.55, 34.28], [-0.23, 6.41, 32.38], [-1.9, 1.2, 31.7], [-0.21, 2.93, 43.52], [-1.89, 4.67, 42.69], [-8.59, -0.55, 40.77], [-0.22, 4.68, 39.85], [-8.6, -2.28, 37.96], [-0.22, 2.94, 37.06], [-0.23, 1.2, 35.19], [-1.9, 2.95, 34.28], [-0.24, 2.96, 32.38], [-1.9, 4.7, 31.57]], "relaxed_positions_A": [[-6.03, 3.49, 6.88], [-8.04, 2.33, 8.15], [-8.04, 2.32, 10.95], [-4.02, 0.0, 12.22], [-8.04, 2.32, 15.32], [-6.03, 1.16, 16.59], [-6.03, 1.16, 19.38], [-8.04, 2.32, 20.65], [-6.03, 1.16, 23.76], [-8.07, -0.0, 25.02], [-8.62, 2.99, 27.43], [-6.79, 1.14, 28.79], [-2.01, 3.49, 6.88], [-4.02, 2.33, 8.15], [-4.02, 2.32, 10.95], [0.0, 0.0, 12.22], [-4.02, 2.32, 15.32], [-2.01, 1.16, 16.59], [-2.01, 1.16, 19.38], [-4.02, 2.32, 20.65], [-2.01, 1.16, 23.76], [-4.02, 0.03, 25.23], [-5.3, 3.16, 27.6], [-0.48, 1.09, 28.79], [-4.02, 0.01, 6.88], [-6.03, -1.15, 8.15], [-6.03, -1.16, 10.95], [-2.01, 3.48, 12.22], [-6.03, -1.16, 15.32], [-4.02, 4.64, 16.59], [-4.02, 4.64, 19.38], [-6.03, -1.16, 20.65], [-4.02, 4.64, 23.76], [-6.05, 3.48, 24.94], [-8.77, -0.45, 27.78], [-3.76, 5.06, 28.88], [-8.04, 0.01, 6.88], [-10.05, -1.15, 8.15], [0.0, 2.32, 10.95], [-6.03, 3.48, 12.22], [0.0, 2.32, 15.32], [-8.04, -2.32, 16.59], [-8.04, -2.32, 19.38], [0.0, 2.32, 20.65], [-8.04, -2.32, 23.76], [0.0, 6.96, 24.98], [-2.13, 3.09, 27.9], [-7.06, -2.18, 28.87], [-10.05, -3.48, 6.88], [-2.01, 5.81, 8.15], [-2.01, 5.81, 10.95], [-8.04, 0.0, 12.22], [-2.01, 5.81, 15.32], [-10.06, 1.16, 16.59], [0.0, 4.64, 19.38], [-2.01, 5.81, 20.65], [0.0, 4.64, 23.76], [-2.01, 3.47, 25.06], [-3.84, 0.64, 28.24], [-10.41, 1.44, 28.83], [-3.74, 2.99, 42.91], [-5.41, 4.73, 42.08], [-2.06, 2.99, 40.16], [-3.74, 4.74, 39.24], [-2.06, 1.26, 37.35], [-3.74, 3.0, 36.45], [-3.74, 1.26, 34.57], [-5.41, 3.0, 33.65], [-3.74, 3.0, 31.71], [-5.43, 4.77, 30.93], [-3.74, -0.49, 42.91], [-5.41, 1.25, 42.08], [-2.06, -0.49, 40.16], [-3.74, 1.25, 39.24], [-2.06, 4.74, 37.35], [-3.74, -0.48, 36.45], [-3.73, 4.74, 34.57], [-5.42, -0.48, 33.66], [-3.73, -0.48, 31.75], [-5.4, 1.24, 30.97], [-7.09, 2.99, 42.91], [-8.76, -2.23, 42.08], [-5.41, 2.99, 40.16], [-7.09, -2.23, 39.24], [-5.42, 1.26, 37.35], [-7.09, 3.0, 36.45], [-7.09, 1.26, 34.58], [-8.77, 3.0, 33.65], [-7.1, 3.0, 31.76], [-8.79, -2.24, 30.89], [-7.09, -0.49, 42.91], [-8.76, 1.25, 42.08], [-5.41, -0.49, 40.16], [-7.09, 1.25, 39.24], [-5.42, 4.74, 37.35], [-7.09, -0.48, 36.45], [-7.09, -2.23, 34.57], [-8.78, -0.48, 33.65], [-7.11, -0.49, 31.76], [-8.73, 1.26, 30.89], [-0.39, 6.47, 42.91], [-2.06, 1.25, 42.08], [-8.76, 2.99, 40.16], [-0.39, 1.25, 39.24], [-8.77, 1.26, 37.35], [-0.39, 6.48, 36.45], [-0.39, 4.74, 34.57], [-2.06, -0.48, 33.65], [-0.38, 6.49, 31.75], [-2.1, 1.25, 30.88], [-0.39, 2.99, 42.91], [-2.06, 4.73, 42.08], [-8.76, -0.49, 40.16], [-0.39, 4.74, 39.24], [-8.77, -2.22, 37.35], [-0.39, 3.0, 36.45], [-0.39, 1.26, 34.57], [-2.06, 3.0, 33.63], [-0.38, 3.0, 31.73], [-2.04, 4.77, 30.88]], "largest_force_eV_per_A": 0.047}, "notes_on_the_results": {"warnings": ["The joined cell has rearranged, moving an atom of Se in InSe by 1.6 Å, and another search could end elsewhere.", "Alone, the slab of NbP has rearranged, moving an atom of Nb by 2.0 Å. Its bare levels are that slab's, and the work is measured against it.", "The new slab is one more start, and not a search of the face's reconstructions, and the second joined cell is one more placing. A lower joined cell would have a higher work, and could have another line-up and dipole. The comparison with measurements had each search's own bare slabs and joined cell, so it doesn't test a work that is found this way.", "The two joined cells are within 0.15 J/m² of each other, so either may form."], "why_null": "Values of electron_barrier_eV, hole_barrier_eV, shortest_distance_across_A, interface_dipole_eV and bonding that aren't known to be sound are left out."}, "run_times": ["structure search with the learned potential PET-MAD and D3 (120 atoms): 147 s on 16 vCPUs (AMD EPYC).", "r²SCAN+rVV10 potentials and edges of a bulk crystal in our DFT code (4 atoms): 8 s on 16 vCPUs (Intel Xeon).", "HSE06 band edges of a bulk crystal in our DFT code (4 atoms): 13 s on 16 vCPUs (AMD EPYC).", "r²SCAN+rVV10 relaxation of a slab in our DFT code, 3 runs (60 to 120 atoms): 65 to 1,458 s each on 16 vCPUs (AMD EPYC, Intel Xeon).", "r²SCAN+rVV10 single point of a slab in our DFT code (120 atoms): 201 s on 60 vCPUs (AMD EPYC).", "r²SCAN+rVV10 single point of a slab in our DFT code, 2 runs (60 atoms): 44 to 473 s each on 16 vCPUs (AMD EPYC, Intel Xeon).", "r²SCAN+rVV10 single point of a slab in our DFT code, 2 runs (120 atoms): 116 to 156 s each on 32 vCPUs (AMD EPYC).", "r²SCAN+rVV10 single point of a slab in our DFT code (60 atoms): 85 s on 16 vCPUs (AMD EPYC).", "r²SCAN+rVV10 single point of a slab in our DFT code, 2 runs (60 atoms): 86 to 108 s each on 8 vCPUs (AMD EPYC, Intel Xeon).", "potentials and band edges of a bulk crystal in our DFT code, in r²SCAN+rVV10 (4 atoms): 10 s on 16 vCPUs (Intel Xeon).", "r²SCAN+rVV10 relaxation of a slab in our DFT code (60 atoms): 296 s on 8 vCPUs (Intel Xeon).", "search of a film's placings with the learned potential PET-MAD and D3 (120 atoms): 53 s on 16 vCPUs (Intel Xeon).", "r²SCAN+rVV10 relaxation of a slab in our DFT code (120 atoms): 234 s on 16 vCPUs (AMD EPYC).", "HSE06 band edges of InSe, at listed points and over the zone, in our DFT code (4 atoms): 20 s on 16 vCPUs (AMD EPYC)."]}